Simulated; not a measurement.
{"formula": "Ba2Cu2CmNbO8", "space_group": "P4/mmm", "property": "effective masses", "method": {"name": "r²SCAN without spin–orbit coupling or phonons, as the bare bands' conductivity masses, averaged over each edge's carriers at 300 K", "program": "The DFT code and BoltzTraP2 26.3.1"}, "notes": ["A carrier's mass is the harmonic mean over directions.", "The distance to the next band is the least at one k-point, among the states within 0.1 eV of the edge.", "The moments are held in their order, which a real crystal may have lost at 300 K. Another order, even of nearly the same energy, can halve or double a heavy mass.", "Values are capped at 50 mₑ. A heavier mass is only rough, and the interpolation's noise can make it far too light.", "In reality an actinide's 5f bands are much changed by spin–orbit coupling and by correlation, which are left out, so the figures for any edge that is made of them are only a rough guide.", "The remaining notes are on the crystal's structure and ground state.", "Nearly all the compounds of Cm from which the hull is built are copies of like elements' compounds, so a missing competing phase is likelier than usual.", "The ground state's band edges weren't searched for again with spin–orbit coupling, so its gap with that may be too wide. The ground state's two gaps alone don't show whether spin–orbit coupling has inverted the bands.", "With spin–orbit coupling a gap in r²SCAN is usually too narrow, unless the bands are inverted, so it needn't be nearer the real one than the gap without.", "r²SCAN can choose the wrong magnetic order, or give one to a crystal that really has none."], "caution": "Some of these results are doubtful; see the notes after them.", "structure": {"cell": {"a": 3.955, "c": 11.98}, "sites": [["Ba", "2g", 0, 0, 0.3044], ["Cu", "2h", 0.5, 0.5, 0.1383], ["Cm", "1a", 0, 0, 0], ["Nb", "1d", 0.5, 0.5, 0.5], ["O", "2e", 0, 0.5, 0.5], ["O", "2h", 0.5, 0.5, 0.3361], ["O", "4i", 0, 0.5, 0.1251]], "relaxed_in": "r²SCAN", "starting_structure": "a guess, made by putting other elements into another crystal's structure, with its cell estimated from like compounds, by learned potentials and a fit to DFT's volumes"}, "values": {"electron_mass_mₑ": 1.1, "electron_masses_by_direction_mₑ": {"in the ab plane": 0.75, "along c": 5.9}, "electron_density_of_states_mass_mₑ": 1.9, "effective_density_of_conduction_states_at_300_K_per_cm3": 6.6e+19, "distance_to_the_next_conduction_band_of_its_spin_eV": 0.0, "hole_mass_mₑ": 4.0, "hole_masses_by_direction_mₑ": {"in the ab plane": 2.6, "along c": "over 50"}, "hole_density_of_states_mass_mₑ": 4.5, "effective_density_of_valence_states_at_300_K_per_cm3": 2.4e+20, "distance_to_the_next_valence_band_of_its_spin_eV": 0.12}, "ground_state": {"method": "r²SCAN", "program": "dft", "energy_above_hull_meV_per_atom": 0, "magnetic_order": "antiferromagnetic"}, "notes_on_the_results": {"notes": ["Spin–orbit coupling, which is left out, takes much of r²SCAN's gap, so the real masses may be far from these, and even several times lighter.", "Two bands of one spin meet at the conduction bottom, to within 5 meV.", "Holes: 2.65 mₑ in the ab plane and 1100 along c, with a harmonic mean of 3.97. Their density-of-states mass, with all bands and valleys, is 4.51 mₑ. At the edge's own wavevector, the next band of its spin lies 0.69 eV lower. Among the states within 0.1 eV of the edge, that vertical distance falls to about 0.12 eV.", "HSE06 puts a band edge in another valley, so the masses may differ from these.", "The gap of these bands, 0.30 eV, is well under HSE06's, 1.98, so their edges may be other states than the real ones, or have other shapes.", "The magnetic cell is twice as large as the crystal's primitive cell. That folds the bands, so the next band can be the same one, brought from another wavevector.", "The remaining notes are on the crystal's structure and ground state.", "Without a U, the gap in r²SCAN of a compound with moments on an open d shell can be several times too narrow."], "on_the_method": {"known_error": "We have no test on magnets or on bands as narrow as its holes', whose masses depend strongly on the functional, and whose real carriers often hop as small polarons."}}, "run_times": {"this_property": ["r²SCAN single point with band energies, 5 runs (28 atoms, 100 k-points, spin-polarised): from 69 s (bands at 26 k-points) to 12 min (bands at 191 k-points) on 16 vCPUs, summing to 33 min.", "BoltzTraP2, band interpolation and Boltzmann transport (28 atoms, 8 bands, 307 irreducible k-points): 4 s on 4 vCPUs (AMD EPYC).", "Together these used 8.9 vCPU-hours."]}}